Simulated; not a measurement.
{"material": "Fm-3m MgSe(100) on P4/nmm BiOI(001)", "family": "junctions of semiconductors and insulators", "design": {"substrate": "BiOI", "film": "MgSe", "fit": 1}, "method": "One abrupt interface between two stoichiometric slabs in vacuum, at 0 K, with the film strained to the substrate. Indices are on the axes of each space group's standard setting. Each crystal was relaxed beforehand in r²SCAN+rVV10 in VASP. The learned potential PET-MAD ranked its faces and endings, and with D3 chose the arrangement, and but for magnetic metals and some other magnets set the film's thinning and inner displacements and each slab's far face, which DFT holds as they are. r²SCAN+rVV10 in our DFT code (PAW, 480 eV, dipole correction) relaxed up to 6 Å on each side of the interface, and the same atoms of each slab alone, for up to three pairs of endings. The values are those of the pair with the highest work of separation less the cost of its two cuts, which is the potential's less what the bare slabs gain in DFT. Band edges are those of the unstrained bulk crystals in HSE06, plus any spin–orbit shift, lined up by the atoms' potentials in each slab's middle, and followed to the interface along any field there. The spin–orbit shifts of BiOI are HSE06's own, on that build. They're how far the whole zone's edges move, against the mean potential, when the coupling is turned on. The spin–orbit shifts of MgSe are from r²SCAN in VASP.", "check_against_measurements": {"summary": "The valence offsets were compared with published measurements on 103 pairs, whatever face was measured, and the conduction offsets on 40, many of them derived from measured gaps. They were 0.91 and 0.93 eV off (root mean square). Half of the valence offsets were within 0.38 eV, but 19 missed by over 1 eV, and the worst by 3.9 eV. Sorted afterwards, those with a face that is said to be made neutral by a partly filled plane, or with a warning of a field, did no better than predicting no change, and those with a gap of over 6 eV were about 1.2 eV off. The work and the dipole are unchecked. About a fifth of the library was added after this comparison: most of its magnets, ordered alloys and semimetals, every crystal of over 24 atoms, and those with Pr, Nd or a noble gas.", "properties": {"valence offset": {"bar": "missed, with a mean error in a change of 0.92 eV, against a bar of 0.35 and 1.76 for predicting no change", "least_change_taken_as_resolved": "0.95 eV"}, "conduction offset": {"bar": "missed, with a mean error in a change of 0.70 eV, against a bar of 0.35 and 1.42 for predicting no change", "least_change_taken_as_resolved": "0.95 eV"}}}, "known_limit": "Our DFT code often warns that a k-mesh, which is shifted off Γ, lacks the crystal's symmetry. For 107 bulk crystals with that warning, the HSE06 gaps were within 0.1 eV of VASP's. Its effect on the slabs is untested.", "warnings": ["Nothing tests how far the two crystals would react in time, or whether this interface could be grown. Other faces, endings or oxygen contents can give very different values."], "caution": "Some of these results are doubtful; see the notes after them.", "substrate": {"formula": "BiOI", "space_group": "P4/nmm", "lattice_lengths_A": [3.995, 3.995, 9.234], "face": "(001)", "cells_in_the_ending": 1, "outer_planes_before_relaxing": "I, Bi at 1.8 Å", "on_the_relaxed_bare_face": "each element's outermost atom lies at a depth of 0.0 Å for I, 1.9 Å for Bi and 3.1 Å for O", "hse06_gap_eV": 1.89, "r2scan_rvv10_gap_without_spin_orbit_coupling_eV": 1.91, "spin_orbit_coupling_included": true, "bare_ionisation_energy_eV": 6.88, "bare_electron_affinity_eV": 4.99}, "film": {"formula": "MgSe", "space_group": "Fm-3m", "lattice_lengths_A": [5.451, 5.451, 5.451], "face": "(100)", "cells_in_the_ending": 1, "outer_planes_before_relaxing": "MgSe, MgSe at 2.7 Å", "on_the_relaxed_bare_face": "each element's outermost atom lies at a depth of 0.0 Å for Se and 0.2 Å for Mg", "note": "The lattice lengths are the unstrained crystal's, and the bare levels the strained film's.", "hse06_gap_eV": 2.54, "r2scan_rvv10_gap_without_spin_orbit_coupling_eV": 2.47, "spin_orbit_coupling_included": true, "bare_ionisation_energy_eV": 5.48, "bare_electron_affinity_eV": 2.94}, "fit": "1 cell of MgSe(100) on 1 of BiOI(001), with [01-1] along [100], in 16.0 Å² and 26 atoms; the film is strained by +3.6% and +3.6% in the plane and −1.8% along its normal", "values": {"valence_offset_eV": null, "conduction_offset_eV": null, "work_of_separation_J_per_m2": 0.37, "shortest_distance_across_A": 3.17, "interface_dipole_eV": null, "alignment": null}, "standard_errors": {"valence_offset_eV": null, "conduction_offset_eV": null, "interface_dipole_eV": null}, "definitions": {"valence_offset_eV": "The film's valence edge less the substrate's.", "conduction_offset_eV": "The film's conduction edge less the substrate's.", "work_of_separation_J_per_m2": "The energy to part the interface into two relaxed slabs, with the film still strained.", "shortest_distance_across_A": "The shortest distance between an atom of the substrate and one of the film.", "interface_dipole_eV": "How far joining raises the film's levels against the substrate's, from where a common vacuum level puts them.", "standard_errors": "Rough allowances for tied endings, a field in a slab, charge in r²SCAN's bands or a semimetal's gap on the k-mesh. They aren't statistical, and leave out the method's own error."}, "search": ["the learned potential PET-MAD, with D3's dispersion, relaxed 32 placings, and has a work of separation of 0.48 J/m² for this one", "BiOI ends, before relaxing and in one cell of its face, in I, Bi at 1.8 Å", "MgSe ends, before relaxing and in one cell of its face, in MgSe, MgSe at 2.7 Å"], "other_endings": [], "bonding": "shortest distance across 3.17 Å (Mg–I, the film's atom first); contacts within 1.17 times their covalent radii and 0.7 Å of both atoms' shortest: Mg–I 6.3 per nm² at 3.17 Å", "structure": {"cell_A": [[3.995, 0.0, 0.0], [0.0, 3.995, 0.0], [0.0, 0.0, 48.0]], "symbols": "I Bi O O Bi I I Bi O O Bi I Mg Se Mg Se Mg Se Mg Se Mg Se Mg Se Mg Se", "substrate_atoms": 12, "positions_from_the_learned_potential_A": [[2.0, 0.0, 6.77], [3.99, 1.99, 8.63], [3.99, 3.99, 9.84], [2.0, 2.0, 9.84], [2.0, 0.0, 11.06], [0.0, 2.0, 12.91], [2.0, 0.0, 16.01], [0.0, 2.0, 17.85], [0.0, 3.99, 19.08], [2.0, 2.0, 19.08], [2.0, 0.0, 20.28], [0.0, 2.0, 22.13], [3.99, 2.01, 41.04], [1.99, 0.01, 41.23], [2.0, 0.02, 38.54], [3.98, 2.0, 38.45], [3.98, 2.01, 35.81], [1.99, 0.01, 35.81], [1.99, 0.01, 33.13], [3.98, 2.01, 33.13], [3.98, 2.01, 30.45], [1.99, 0.01, 30.45], [1.99, 0.01, 27.72], [3.99, 2.0, 27.82], [3.98, 2.01, 25.18], [1.99, 0.01, 25.08]], "relaxed_positions_A": [[2.0, 0.0, 6.77], [3.99, 1.99, 8.63], [3.99, 3.99, 9.84], [2.0, 2.0, 9.84], [2.0, 0.0, 11.06], [0.0, 2.0, 12.91], [2.0, 0.0, 16.01], [0.0, 2.0, 17.85], [-0.0, 4.0, 19.07], [2.0, 2.0, 19.07], [2.0, -0.0, 20.28], [-0.0, 2.0, 22.1], [3.99, 2.01, 41.09], [1.99, 0.0, 41.29], [2.0, 0.01, 38.59], [3.98, 2.0, 38.51], [3.99, 2.01, 35.86], [1.99, 0.01, 35.86], [1.99, 0.01, 33.19], [3.99, 2.01, 33.19], [3.99, 2.01, 30.51], [1.99, 0.01, 30.51], [1.99, 0.01, 27.78], [3.99, 2.01, 27.86], [3.98, 2.01, 25.27], [1.99, 0.01, 25.08]], "largest_force_eV_per_A": 0.053}, "notes_on_the_results": {"warnings": ["The comparison with measurements had no search of the whole zone, and took every spin–orbit shift from r²SCAN, so it doesn't test how the edges of BiOI are found here."], "why_null": "Values of valence_offset_eV, conduction_offset_eV, interface_dipole_eV and alignment that aren't known to be sound are left out."}, "run_times": ["structure search with the learned potential PET-MAD and D3 (26 atoms): 85 s on 16 vCPUs (AMD EPYC).", "r²SCAN+rVV10 potentials and edges of a bulk crystal in our DFT code, 2 runs (2 to 6 atoms): 5 to 7 s each on 16 vCPUs (AMD EPYC).", "HSE06 band edges of a bulk crystal in our DFT code, 2 runs (2 to 6 atoms): 6 to 9 s each on 16 vCPUs (AMD EPYC, Intel Xeon).", "r²SCAN+rVV10 relaxation of a slab in our DFT code, 3 runs (12 to 26 atoms): 12 to 108 s each on 16 vCPUs (AMD EPYC, Intel Xeon).", "r²SCAN+rVV10 single point of a slab in our DFT code, 3 runs (12 to 26 atoms): 11 to 46 s each on 16 vCPUs (AMD EPYC, Intel Xeon).", "HSE06 band edges of BiOI, at listed points and over the zone, in our DFT code (6 atoms): 17 s on 16 vCPUs (Intel Xeon).", "HSE06 band edges of BiOI over the zone, without and with spin–orbit coupling, each started from r²SCAN, in our DFT code (6 atoms): 41 s on 16 vCPUs (Intel Xeon).", "HSE06 band edges of MgSe, at listed points and over the zone, in our DFT code (2 atoms): 5 s on 16 vCPUs (AMD EPYC)."]}